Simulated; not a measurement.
{"material": "I4mm BaSrTi₂O₆(100) [perovskite (110)] on F-43m SiGe(110)", "family": "junctions of semiconductors and insulators", "design": {"substrate": "SiGe", "film": "BaSrTi2O6", "fit": 1}, "method": "One abrupt interface between two stoichiometric slabs in vacuum, at 0 K, with the film strained to the substrate. Indices are on the axes of each space group's standard setting. Each crystal was relaxed beforehand in r²SCAN+rVV10 in VASP. The learned potential PET-MAD ranked its faces and endings, and with D3 chose the arrangement, and but for magnetic metals and some other magnets set the film's thinning and inner displacements and each slab's far face, which DFT holds as they are. r²SCAN+rVV10 in our DFT code (PAW, 480 eV, dipole correction) relaxed up to 6 Å on each side of the interface, and the same atoms of each slab alone, for up to three pairs of endings. The values are those of the pair with the highest work of separation less the cost of its two cuts, which is the potential's less what the bare slabs gain in DFT. Band edges are those of the unstrained bulk crystals in HSE06, plus any spin–orbit shift from r²SCAN in VASP, lined up by the atoms' potentials in each slab's middle, and followed to the interface along any field there.", "check_against_measurements": {"summary": "The valence offsets were compared with published measurements on 103 pairs, whatever face was measured, and the conduction offsets on 40, many of them derived from measured gaps. They were 0.91 and 0.93 eV off (root mean square). Half of the valence offsets were within 0.38 eV, but 19 missed by over 1 eV, and the worst by 3.9 eV. Sorted afterwards, those with a face that is said to be made neutral by a partly filled plane, or with a warning of a field, did no better than predicting no change, and those with a gap of over 6 eV were about 1.2 eV off. The work and the dipole are unchecked. About a fifth of the library was added after this comparison: most of its magnets, ordered alloys and semimetals, every crystal of over 24 atoms, and those with Pr, Nd or a noble gas.", "properties": {"valence offset": {"bar": "missed, with a mean error in a change of 0.92 eV, against a bar of 0.35 and 1.76 for predicting no change", "least_change_taken_as_resolved": "0.95 eV"}, "conduction offset": {"bar": "missed, with a mean error in a change of 0.70 eV, against a bar of 0.35 and 1.42 for predicting no change", "least_change_taken_as_resolved": "0.95 eV"}}}, "known_limit": "Our DFT code often warns that a k-mesh, which is shifted off Γ, lacks the crystal's symmetry. For 107 bulk crystals with that warning, the HSE06 gaps were within 0.1 eV of VASP's. Its effect on the slabs is untested.", "warnings": ["BaSrTi₂O₆ is a small ordered cell, which stands for a crystal whose mixed atoms are usually disordered. Its gap and band edges may differ from a random one's by a few tenths of an eV.", "Nothing tests how far the two crystals would react in time, or whether this interface could be grown. Other faces, endings or oxygen contents can give very different values."], "caution": "Some of these results are doubtful; see the notes after them.", "substrate": {"formula": "SiGe", "space_group": "F-43m", "lattice_lengths_A": [5.53, 5.53, 5.53], "face": "(110)", "cells_in_the_ending": 1, "outer_planes_before_relaxing": "SiGe, SiGe at 2.0 Å", "on_the_relaxed_bare_face": "each element's outermost atom lies at a depth of 0.0 Å for Ge and 0.8 Å for Si", "hse06_gap_eV": 1.01, "r2scan_rvv10_gap_without_spin_orbit_coupling_eV": 0.72, "spin_orbit_coupling_included": true, "bare_ionisation_energy_eV": 5.16, "bare_electron_affinity_eV": 4.15}, "film": {"formula": "BaSrTi2O6", "space_group": "I4mm", "lattice_lengths_A": [5.577, 5.577, 7.928], "face": "(100)", "cells_in_the_ending": 1, "outer_planes_before_relaxing": "O₂, BaSrTi₂O₂ at 1.4 Å, O₄ at 2.8 Å (the cut goes through a plane of O₄, and leaves it partly filled, with O₂)", "on_the_relaxed_bare_face": "each element's outermost atom lies at a depth of 0.0 Å for O, 0.9 Å for Ba, 1.2 Å for Ti and 1.2 Å for Sr", "note": "The lattice lengths are the unstrained crystal's, and the bare levels the strained film's.", "hse06_gap_eV": 3.31, "r2scan_rvv10_gap_without_spin_orbit_coupling_eV": 2.23, "spin_orbit_coupling_included": true, "bare_ionisation_energy_eV": 7.01, "bare_electron_affinity_eV": 3.71}, "fit": "1 cell of BaSrTi₂O₆(100) on 2 of SiGe(110), with [010] along [001], in 43.3 Å² and 122 atoms; the film is strained by −0.8% and −1.4% in the plane and +1.1% along its normal", "values": {"valence_offset_eV": -3.15, "conduction_offset_eV": -0.85, "work_of_separation_J_per_m2": 1.44, "shortest_distance_across_A": 1.68, "interface_dipole_eV": -1.29, "alignment": "staggered (type II), with the lower conduction edge in BaSrTi₂O₆ and the higher valence edge in SiGe"}, "standard_errors": {"valence_offset_eV": 0.2, "conduction_offset_eV": 0.2, "interface_dipole_eV": 0.2}, "definitions": {"valence_offset_eV": "The film's valence edge less the substrate's.", "conduction_offset_eV": "The film's conduction edge less the substrate's.", "work_of_separation_J_per_m2": "The energy to part the interface into two relaxed slabs, with the film still strained.", "shortest_distance_across_A": "The shortest distance between an atom of the substrate and one of the film.", "interface_dipole_eV": "How far joining raises the film's levels against the substrate's, from where a common vacuum level puts them.", "standard_errors": "Rough allowances for tied endings, a field in a slab, charge in r²SCAN's bands or a semimetal's gap on the k-mesh. They aren't statistical, and leave out the method's own error."}, "search": ["the learned potential PET-MAD, with D3's dispersion, relaxed 32 placings, and has a work of separation of 1.51 J/m² for this one", "SiGe ends, before relaxing and in one cell of its face, in SiGe, SiGe at 2.0 Å", "BaSrTi₂O₆ ends, before relaxing and in one cell of its face, in O₂, BaSrTi₂O₂ at 1.4 Å, O₄ at 2.8 Å (the cut goes through a plane of O₄, and leaves it partly filled, with O₂)", "BaSrTi₂O₆'s indices are on its ordered cell's axes, and its (100) is the (110) face of its parent perovskite", "the far face of SiGe, away from the interface, is capped with hydrogen, which the count of atoms includes"], "other_endings": [], "bonding": "shortest distance across 1.68 Å (O–Si, the film's atom first); contacts within 1.17 times their covalent radii and 0.7 Å of both atoms' shortest: O–Si 2.3 per nm² at 1.68 Å, O–Ge 2.3 per nm² at 1.94 Å, Ti–Si 2.3 per nm² at 3.05 Å, Ti–Ge 2.3 per nm² at 3.14 Å, Ba–Ge 2.3 per nm² at 3.30 Å, Ba–Si 2.3 per nm² at 3.34 Å", "structure": {"cell_A": [[0.0, 5.53, 0.0], [-7.821, 0.0, 0.0], [0.0, 0.0, 57.6]], "symbols": "Ge Si Ge Si Ge Si Ge Si Ge Si Ge Si Ge Si Ge Si Ge Si Ge Si Ge Si Ge Si H H Ge Si Ge Si Ge Si Ge Si Ge Si Ge Si Ge Si Ge Si Ge Si Ge Si Ge Si Ge Si H H O O Ba Sr Ti Ti O O O O O O Ba Sr Ti Ti O O O O O O Ba Sr Ti Ti O O O O O O Ba Sr Ti Ti O O O O O O Ba Sr Ti Ti O O O O O O Ba Sr Ti Ti O O O O O O Ba Sr Ti Ti O O O O", "substrate_atoms": 52, "positions_from_the_learned_potential_A": [[-1.95, 2.75, 8.32], [-7.81, 1.4, 8.3], [-3.9, 0.0, 10.24], [-1.95, 4.15, 10.24], [-1.95, 2.77, 12.19], [-3.91, 1.38, 12.19], [-3.91, 0.0, 14.15], [-1.96, 4.15, 14.15], [-1.96, 2.77, 16.1], [-3.91, 1.38, 16.1], [-3.91, 5.53, 18.06], [-1.96, 4.15, 18.06], [-1.96, 2.77, 20.01], [-3.91, 1.38, 20.01], [-3.91, 0.0, 21.97], [-1.96, 4.15, 21.97], [-1.96, 2.77, 23.92], [-3.91, 1.38, 23.92], [-3.91, 5.53, 25.87], [-1.96, 4.14, 25.89], [-1.97, 2.77, 27.86], [-3.9, 1.37, 27.83], [-3.99, 0.11, 29.81], [-2.15, 4.2, 29.8], [-1.95, 3.64, 7.06], [-7.81, 0.52, 7.09], [-5.86, 2.75, 8.32], [-3.9, 1.4, 8.3], [-7.81, 0.0, 10.24], [-5.86, 4.15, 10.24], [-5.86, 2.77, 12.19], [-7.82, 1.38, 12.19], [0.0, 0.0, 14.15], [-5.87, 4.15, 14.15], [-5.87, 2.77, 16.1], [0.0, 1.38, 16.1], [0.0, 5.53, 18.06], [-5.87, 4.15, 18.06], [-5.87, 2.77, 20.01], [0.0, 1.38, 20.01], [0.0, 0.0, 21.97], [-5.87, 4.15, 21.97], [-5.87, 2.77, 23.92], [0.0, 1.38, 23.92], [-0.0, 0.0, 25.89], [-5.87, 4.14, 25.89], [-5.85, 2.76, 27.84], [-0.0, 1.4, 27.84], [-7.73, 5.42, 29.7], [-5.83, 4.03, 29.84], [-5.86, 3.64, 7.06], [-3.9, 0.52, 7.09], [-2.66, 0.9, 50.52], [-6.83, 3.32, 50.54], [-4.77, 2.08, 49.62], [-0.83, 2.1, 49.33], [-6.71, 4.61, 49.34], [-2.78, 5.12, 49.36], [-4.75, 4.85, 49.5], [-0.86, 4.82, 49.35], [-6.63, 3.56, 47.87], [-6.72, 0.85, 48.15], [-2.86, 0.59, 47.85], [-2.83, 3.31, 48.12], [-0.83, 4.85, 46.57], [-4.73, 4.85, 46.57], [-2.79, 2.16, 46.63], [-6.66, 2.06, 46.61], [-0.85, 2.07, 46.62], [-4.77, 2.03, 46.58], [-2.8, 0.66, 45.18], [-2.81, 3.43, 45.21], [-6.71, 3.43, 45.21], [-6.72, 0.67, 45.17], [-4.74, 2.1, 43.79], [-0.82, 2.12, 43.79], [-6.68, 4.92, 43.79], [-2.76, 4.92, 43.79], [-4.77, 4.82, 43.78], [-0.86, 4.78, 43.78], [-6.71, 3.43, 42.36], [-6.72, 0.67, 42.39], [-2.8, 0.66, 42.39], [-2.81, 3.43, 42.35], [-0.83, 4.87, 40.97], [-4.73, 4.88, 40.97], [-2.77, 2.15, 40.97], [-6.67, 2.15, 40.97], [-0.86, 2.05, 40.96], [-4.77, 2.02, 40.96], [-2.8, 0.66, 39.54], [-2.81, 3.43, 39.57], [-6.71, 3.43, 39.57], [-6.72, 0.67, 39.53], [-4.74, 2.1, 38.15], [-0.82, 2.12, 38.15], [-6.68, 4.92, 38.15], [-2.76, 4.92, 38.15], [-4.77, 4.82, 38.14], [-0.86, 4.78, 38.14], [-6.68, 3.47, 36.67], [-6.72, 0.7, 36.74], [-2.81, 0.65, 36.68], [-2.81, 3.42, 36.72], [-0.83, 4.86, 35.37], [-4.78, 4.86, 35.36], [-2.81, 2.1, 35.37], [-6.68, 2.14, 35.33], [-0.84, 2.08, 35.31], [-4.74, 2.02, 35.29], [-2.72, 0.78, 33.74], [-2.84, 3.49, 33.97], [-6.7, 3.36, 33.81], [-6.69, 0.65, 33.96], [-4.77, 2.09, 32.34], [-0.83, 2.13, 32.63], [-6.78, 4.96, 32.6], [-2.85, 4.78, 32.66], [-4.73, 4.84, 32.65], [-0.82, 4.75, 32.62], [-7.09, 0.79, 31.24], [-2.49, 3.35, 31.2]], "relaxed_positions_A": [[-1.95, 2.75, 8.32], [-7.81, 1.4, 8.3], [-3.9, 0.0, 10.24], [-1.95, 4.15, 10.24], [-1.95, 2.77, 12.19], [-3.91, 1.38, 12.19], [-3.91, 0.0, 14.15], [-1.96, 4.15, 14.15], [-1.96, 2.77, 16.1], [-3.91, 1.38, 16.1], [-3.91, 5.53, 18.06], [-1.96, 4.15, 18.06], [-1.96, 2.77, 20.01], [-3.91, 1.38, 20.01], [-3.91, 0.0, 21.97], [-1.96, 4.15, 21.97], [-1.96, 2.77, 23.92], [-3.91, 1.38, 23.92], [-3.9, 5.53, 25.87], [-1.94, 4.15, 25.88], [-1.93, 2.77, 27.84], [-3.88, 1.38, 27.82], [-3.92, 0.12, 29.81], [-2.11, 4.2, 29.77], [-1.95, 3.64, 7.06], [-7.81, 0.52, 7.09], [-5.86, 2.75, 8.32], [-3.9, 1.4, 8.3], [-7.81, 0.0, 10.24], [-5.86, 4.15, 10.24], [-5.86, 2.77, 12.19], [-7.82, 1.38, 12.19], [0.0, 0.0, 14.15], [-5.87, 4.15, 14.15], [-5.87, 2.77, 16.1], [0.0, 1.38, 16.1], [0.0, 5.53, 18.06], [-5.87, 4.15, 18.06], [-5.87, 2.77, 20.01], [0.0, 1.38, 20.01], [0.0, 0.0, 21.97], [-5.87, 4.15, 21.97], [-5.87, 2.77, 23.92], [0.0, 1.38, 23.92], [0.01, -0.0, 25.88], [-5.85, 4.14, 25.89], [-5.83, 2.76, 27.84], [0.02, 1.41, 27.83], [-7.73, 5.4, 29.66], [-5.79, 4.08, 29.83], [-5.86, 3.64, 7.06], [-3.9, 0.52, 7.09], [-2.7, 0.88, 50.49], [-6.86, 3.3, 50.51], [-4.8, 2.06, 49.59], [-0.87, 2.08, 49.31], [-6.75, 4.59, 49.32], [-2.81, 5.1, 49.33], [-4.78, 4.84, 49.48], [-0.89, 4.8, 49.32], [-6.66, 3.54, 47.84], [-6.76, 0.83, 48.13], [-2.9, 0.57, 47.83], [-2.86, 3.29, 48.09], [-0.87, 4.83, 46.54], [-4.77, 4.83, 46.54], [-2.83, 2.14, 46.6], [-6.7, 2.04, 46.58], [-0.89, 2.05, 46.6], [-4.8, 2.01, 46.56], [-2.84, 0.64, 45.15], [-2.85, 3.41, 45.18], [-6.75, 3.41, 45.18], [-6.76, 0.65, 45.15], [-4.78, 2.08, 43.76], [-0.86, 2.1, 43.76], [-6.71, 4.9, 43.76], [-2.8, 4.9, 43.76], [-4.8, 4.8, 43.76], [-0.89, 4.76, 43.76], [-6.75, 3.41, 42.33], [-6.76, 0.65, 42.36], [-2.84, 0.65, 42.36], [-2.85, 3.41, 42.33], [-0.87, 4.85, 40.94], [-4.77, 4.86, 40.94], [-2.8, 2.13, 40.94], [-6.71, 2.13, 40.94], [-0.89, 2.03, 40.93], [-4.8, 2.0, 40.94], [-2.84, 0.64, 39.51], [-2.85, 3.41, 39.54], [-6.75, 3.41, 39.54], [-6.76, 0.65, 39.51], [-4.78, 2.08, 38.12], [-0.86, 2.1, 38.12], [-6.71, 4.9, 38.12], [-2.8, 4.9, 38.12], [-4.8, 4.8, 38.11], [-0.89, 4.76, 38.12], [-6.72, 3.46, 36.65], [-6.76, 0.69, 36.74], [-2.85, 0.64, 36.67], [-2.84, 3.41, 36.7], [-0.87, 4.84, 35.33], [-4.82, 4.85, 35.32], [-2.85, 2.08, 35.34], [-6.73, 2.12, 35.29], [-0.88, 2.06, 35.31], [-4.78, 2.02, 35.28], [-2.77, 0.77, 33.74], [-2.87, 3.47, 33.95], [-6.77, 3.33, 33.79], [-6.7, 0.62, 33.97], [-4.82, 2.07, 32.31], [-0.9, 2.08, 32.57], [-6.82, 4.95, 32.56], [-2.89, 4.76, 32.64], [-4.77, 4.83, 32.68], [-0.87, 4.78, 32.62], [-7.09, 0.78, 31.25], [-2.5, 3.37, 31.19]], "largest_force_eV_per_A": 0.065}, "notes_on_the_results": {"warnings": ["Alone, the slab of SiGe has states deep in its gap, as a face that isn't fully reconstructed does. Its bare levels, the dipole and the work may therefore be far from a real surface's, and so may the line-up where the crystals hardly bond.", "Alone, the slab of BaSrTi₂O₆ carries a field, by which its bare levels were moved 0.20 eV.", "BaSrTi₂O₆'s bare levels, and so the dipole, are those of its partly filled plane, and may be far from a real surface's. So may the line-up, where the crystals hardly bond.", "In r²SCAN's narrower gaps the two crystals' bands overlap, so charge that passes between them may make the offsets too small."]}, "run_times": ["structure search with the learned potential PET-MAD and D3 (122 atoms): 355 s on 16 vCPUs (AMD EPYC).", "r²SCAN+rVV10 potentials and edges of a bulk crystal in our DFT code, 2 runs (2 to 10 atoms): 3 to 10 s each on 16 vCPUs (AMD EPYC).", "HSE06 band edges of a bulk crystal in our DFT code, 2 runs (2 to 10 atoms): 4 to 11 s each on 16 vCPUs (AMD EPYC).", "r²SCAN+rVV10 relaxation of a slab in our DFT code, 3 runs (52 to 122 atoms): 53 to 348 s each on 16 vCPUs (AMD EPYC).", "r²SCAN+rVV10 single point of a slab in our DFT code, 3 runs (52 to 122 atoms): 32 to 332 s each on 16 vCPUs (AMD EPYC)."]}